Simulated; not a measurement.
{"reaction": "Rh(acac)3 + CH3OH → Rh(CH3O)(acac)2 + Hacac", "what": "Protolysis in the gas: the CH3O of CH3OH takes the place of acac on Rh, and that leaves with its H.", "abbreviations": {"Hacac": "acetylacetone (enol), C5H8O2", "acac": "acetylacetonate, C5H7O2"}, "about": "One reaction of two uncharged molecules in the gas. The first is a precursor for atomic layer or chemical vapour deposition, a fragment of one or the product of its earlier exchanges, and the other a co-reactant, etchant, by-product or radical that it may meet. Such reactions run where doses overlap, and are only analogues of those on a surface. The reaction was listed by rule, so the same pair may react faster in another way, and its molecules may never have been made. Each is taken as a monomer, though some, such as BH3 and many of Al's, dimerise. Formulas show which atoms are joined, and no multiple bonds.", "method": {"program": "PySCF 2.15.1, in Gaussian basis sets with density fitting. Elements beyond Kr have scalar-relativistic core potentials, and lighter ones no relativity.", "search": "The learned potential OrbMol-v2 searched each molecule's shapes, conformers and spins. It sought the path from random guesses with the bonds half made, and by drawing the free molecules together, and followed each saddle down on both sides. Isomers of one complex are taken to interconvert freely.", "structures": "The lowest few forms of each molecule and the lowest path's saddles were relaxed in ωB97X-D3(BJ), in def2-TZVP with def2-SVP on C and H. So were that path's intermediates, and the reactants' complex and the deepest one where the potential binds them by over 34 kJ/mol, in one whole spin. That functional also gave the harmonic vibrations (by finite differences), the dipoles, the Mayer bond orders and the Hirshfeld charges, whose free atoms are spherical, spin-restricted Hartree–Fock ones.", "energies": "Single points on those structures in def2-TZVPD, with no counterpoise correction. ωB97M-V is the main method, and each molecule has the spin that is lowest in it. Open shells are unrestricted, and so is a singlet saddle, pair's complex or molecule with a partly filled d shell, where ωB97X-D3(BJ) finds that lower. Those states were tested for stability only in that functional, from which the others start. The d⁰ molecules of Cr, Ru and Os were tested too, unless a doubt says otherwise, but are taken as open shells only where all four functionals prefer that by 8 kJ/mol or more, since exact exchange favours it. Other singlet molecules are restricted and untested. r²SCAN has no exact exchange, and usually puts barriers too low. Spin–orbit coupling is left out, but for the levels of free O, OH and halogen atoms, which are from separate first-order PBE0 runs in our DFT code.", "thermal_terms": "Ideal gases at 1 bar, of rigid rotors with unscaled harmonic vibrations, each in one conformer. The entropy of modes under about 100 cm⁻¹ is damped by Grimme's formula. All the methods share these terms.", "rates": "Transition-state theory from the free reactants over each saddle, with Eckart's tunnelling. That is in series with their meeting, as hard spheres 5 Å across, and with the products' parting, by detailed balance with such a meeting (or for a single product, with its falling apart at kT/h). They're forward rates, in the limit of high pressure, with any complex in a steady state. An error of 10 kJ/mol changes one eightfold at 300 °C. The shared entropies' error can be tenfold too, and isn't in the spread."}, "known_errors": ["Against measurements on small molecules, ωB97M-V missed three of our five marks. Its reaction enthalpies are off by 7 kJ/mol on average (8%) in 27 cases with no transition metal, which passed, and by 20 (24%) in 14 with one, which missed. Its 16 rates of abstraction are off threefold on average, which passed. Its 12 other rates are off twentyfold, and their changes between like cases by 106%, which missed. The worst are its only two of transition metals: Ti(NMe2)4 with NH3 is ten million times too slow, for no known reason, and Fe(CO)4 with H2, which changes spin, 20,000 times too fast. Its 20 activation energies are off by 7 kJ/mol (42%), which missed. In that order CCSD(T), which lacks that Ti case, is off by 6%, 16%, elevenfold, eightfold and 21%. Four more cases have no calculated rate. Nearly all the rates are of silanes and germanes, and none is of Mo, W, Ru, Rh or Ir, nor of an exchange between centres, a silylation, an addition to an oxo or a transfer of O.", "In 47 random cases with a rate, most of them small, a separate search from other random starts gave one over ten times higher in 1 (2%), by 300,000 times, and over ten times lower in 2.", "DFT refines only the potential's lowest saddle for a stage, unless that fails. "], "molecules": {"Rh(acac)3": {"spin": "singlet", "reacting_bonds": ["Rh–O 2.00 Å, order 0.56; summed over that group's 2 donor atoms, 1.11"], "charges_e": ["Rh +0.56"], "dipole_D": 0.01, "symmetry_number": 6}, "CH3OH": {"spin": "singlet", "reacting_bonds": ["H–O 0.96 Å, order 0.98"], "dipole_D": 1.78, "symmetry_number": 1}, "Rh(CH3O)(acac)2": {"spin": "singlet", "reacting_bonds": ["Rh–O 1.91 Å, order 0.95"], "charges_e": ["Rh +0.59"], "dipole_D": 1.05, "symmetry_number": 1}, "Hacac": {"spin": "singlet", "reacting_bonds": ["H–O 1.01 Å, order 0.86"], "dipole_D": 3.23, "symmetry_number": 1}}, "reaction_enthalpy_at_298_K_kJ_mol": {"ωB97M-V": 148.4, "PW6B95-D3(BJ)": 141.3, "PBE0-D3(BJ)": 142.8, "r²SCAN-D4": 149.3, "range": "8.0 kJ/mol, 6% of their mean size", "signs": "agree"}, "of_which_zero_point_kJ_mol": -1.3, "reaction_entropy_at_298_K_J_mol_K": 45.2, "ωB97M-V_reaction_free_energy_at_1_bar_kJ_mol": {"100 °C": 131.1, "200 °C": 125.9, "300 °C": 120.7, "400 °C": 115.3}, "paths": [{"whole_spin": "singlet", "tries": 184, "path": "The lowest that one search found. A lower one may exist.", "another_search": "Those tries were in two searches, and the other's path is 1.2 powers of ten slower at 300 °C in ωB97M-V.", "stages": [{"saddle_between": "the reactants' complex and the products' complex, by descents on the potential, whose saddle is like this one", "imaginary_mode_cm-1": "700i", "enthalpy_over_the_free_reactants_at_298_K_kJ_mol": {"ωB97M-V": 68.1, "PW6B95-D3(BJ)": 72.7, "PBE0-D3(BJ)": 68.5, "r²SCAN-D4": 64.2, "range": "8.5 kJ/mol, 12% of their mean size", "signs": "agree"}, "of_which_zero_point_kJ_mol": -6.6, "entropy_at_298_K_J_mol_K": -152.9, "parting": ["Rh–O 2.11 Å, order 0.26", "H–O 2.60 Å, order 0.00"], "forming": ["Rh–O 1.95 Å, order 0.83", "H–O 1.14 Å, order 0.56"], "other_bonds_between_the_two": ["O–H 1.29 Å, order 0.42"], "charge_on_the_first_reactants_atoms_e": 0.2, "structure_Å": "Rh 0.00 0.00 0.00; C -1.39 -2.19 3.37; H -2.39 -2.47 2.99; H -1.52 -1.33 4.05; H -0.96 -3.03 3.93; C -0.52 -1.76 2.22; O -1.04 -0.88 1.46; C 0.76 -2.33 2.07; H 1.06 -3.08 2.81; C 1.68 -2.05 1.06; C 3.00 -2.78 1.02; H 3.81 -2.05 1.15; H 3.08 -3.54 1.80; H 3.13 -3.25 0.03; O 1.54 -1.21 0.11; C -1.18 -2.46 -3.36; H -0.90 -2.44 -4.42; H -0.90 -3.42 -2.92; H -2.28 -2.37 -3.27; C -0.53 -1.35 -2.57; O -0.88 -1.29 -1.35; C 0.37 -0.48 -3.22; H 0.55 -0.66 -4.28; C 1.04 0.61 -2.64; C 1.93 1.47 -3.51; H 2.96 1.44 -3.10; H 1.59 2.51 -3.46; H 1.95 1.14 -4.56; O 0.99 0.99 -1.43; C -3.33 4.69 1.85; H -2.89 5.64 1.51; H -3.10 4.58 2.92; H -4.42 4.71 1.72; C -2.69 3.55 1.11; O -1.45 3.61 0.88; C -3.46 2.41 0.71; H -4.53 2.36 0.90; C -2.81 1.35 0.11; C -3.48 0.09 -0.34; H -3.03 -0.76 0.20; H -3.29 -0.06 -1.41; H -4.56 0.14 -0.15; O -1.51 1.46 -0.13; C 1.91 1.80 1.16; H 2.70 1.14 0.75; H 1.79 2.64 0.45; H 2.29 2.22 2.11; O 0.72 1.12 1.42; H -1.22 2.46 0.33"}], "lowest_complexes_found": [{"what": "the reactants' complex", "enthalpy_over_the_free_reactants_at_298_K_kJ_mol": {"ωB97M-V": -37.8, "PW6B95-D3(BJ)": -34.7, "PBE0-D3(BJ)": -36.7, "r²SCAN-D4": -37.0, "range": "3.1 kJ/mol, 8% of their mean size", "signs": "agree"}, "entropy_at_298_K_J_mol_K": -141.4, "parting": ["Rh–O 2.00 Å, order 0.55; summed over that group's 2 donor atoms, 1.04", "H–O 0.97 Å, order 0.94"], "forming": ["Rh–O 4.09 Å, order 0.00", "H–O 1.92 Å, order 0.02"], "charge_on_the_first_reactants_atoms_e": 0.08}]}], "rates": {"caution": "Some of these results are doubtful; see the notes after them.", "°C": [100, 200, 300, 400], "log10_rate_constant_cm3_per_molecule_and_s": {"ωB97M-V": [-28.0, -23.5, -20.8, -19.4], "PW6B95-D3(BJ)": [-26.9, -22.8, -20.9, -19.7], "PBE0-D3(BJ)": [-27.2, -22.9, -20.6, -19.4], "r²SCAN-D4": [-28.1, -23.6, -20.7, -19.2], "range": [1.2, 0.8, 0.3, 0.5]}, "ωB97M-V_log10_chance_per_collision": [-18.6, -14.1, -11.5, -10.2], "ωB97M-V_limited_at_300_°C_by": "the products' parting, so this is only a ceiling, and the need to line up can make the real rate far lower", "ωB97M-V_tunnelling_factor_at_the_highest_saddle": [1.0, 1.0, 1.0, 1.0], "notes_on_the_results": {"caution": ["The other search's path has a saddle, whose enthalpy in ωB97M-V is +85 kJ/mol over the free reactants, and gives a log10 rate constant of -22.0 at 300 °C. The path here may go through as narrow a pass, whose entropy its ceiling leaves out, so the real rate may be as low as that."]}}, "doubts": ["Some of these results are doubtful; see the notes after them."], "notes_on_the_results": {"doubts": ["The other search's path has a saddle, whose enthalpy in ωB97M-V is +85 kJ/mol over the free reactants, and gives a log10 rate constant of -22.0 at 300 °C. The path here may go through as narrow a pass, whose entropy its ceiling leaves out, so the real rate may be as low as that."]}, "run_times": ["search over shapes, conformers and spins, with the learned potential OrbMol-v2, 2 runs (34 to 43 atoms): 215 to 277 s each on 16 vCPUs (AMD EPYC).", "ωB97X-D3(BJ) relaxations and vibrations, and single points in four functionals, in PySCF, 2 runs (34 to 43 atoms): 8,657 to 12,859 s each on 32 vCPUs (AMD EPYC).", "search over shapes, conformers and spins, with the learned potential OrbMol-v2, 2 runs (6 to 15 atoms): 12 to 67 s each on 4 vCPUs (AMD EPYC).", "ωB97X-D3(BJ) relaxations and vibrations, and single points in four functionals, in PySCF (6 atoms): 31 s on 4 vCPUs (AMD EPYC).", "ωB97X-D3(BJ) relaxations and vibrations, and single points in four functionals, in PySCF (15 atoms): 399 s on 8 vCPUs (AMD EPYC).", "search for a reaction's path, with the learned potential OrbMol-v2 (49 atoms): 3,750 s on 16 vCPUs (AMD EPYC).", "ωB97X-D3(BJ) saddle search and vibrations, and single points in four functionals, in PySCF, 2 runs (49 atoms): 31,972 to 32,939 s each on 32 vCPUs (AMD EPYC).", "ωB97X-D3(BJ) relaxation of a complex, its vibrations, and single points in four functionals, in PySCF, 2 runs (49 atoms): 26,022 to 29,995 s each on 32 vCPUs (AMD EPYC).", "search for a reaction's path, with the learned potential OrbMol-v2 (49 atoms): 2,239 s on 32 vCPUs (AMD EPYC)."]}